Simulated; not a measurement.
{"formula": "NiZr6Br15", "space_group": "Im-3m", "property": "band gap", "method": {"name": "HSE06, without phonons or spin–orbit coupling", "program": "The DFT code, with its own PAW data", "known_error": "In our tests on 44 magnetic insulators of 3d metals, HSE06 missed the measured gap, mostly an edge of absorption, by 0.7 eV on average, and was usually too wide."}, "notes": ["HSE06 can hold up moments and open a false gap in a compound that is really a metal, as many with one d electron or a mixed valence are.", "The remaining notes are on the crystal's structure and ground state.", "Without a U, r²SCAN+rVV10 can turn an insulating oxide or halide with moments into a metal.", "r²SCAN+rVV10 can give a metal moments that are too large, or that the real one lacks, and can choose the wrong order."], "values": {"band_gap_eV": 0.26, "gap_type": null, "least_direct_gap_eV": null, "sizes_of_the_largest_moments_within_atomic_spheres_μB": {"Ni": 0.4, "Zr": 0.12}}, "structure": {"cell": {"a": 10.672}, "sites": [["Ni", "2a", 0, 0, 0], ["Zr", "12e", 0.2351, 0, 0], ["Br", "6b", 0, 0.5, 0.5], ["Br", "24h", 0, 0.2507, 0.2507]], "relaxed_in": "r²SCAN+rVV10", "starting_structure": "a guess, made by putting other elements into another crystal's structure, and relaxing or resizing it with learned potentials"}, "ground_state": {"method": "r²SCAN+rVV10", "program": "dft", "energy_above_hull_meV_per_atom": 0, "band_gap_eV": 0.0, "magnetic_order": "ferromagnetic"}, "notes_on_the_results": {"notes": ["By itself the majority spin has a gap of 0.26 eV, and the minority spin one of 1.36.", "The band edges were sought over the whole zone, but the least direct gap wasn't.", "HSE06's state is the lowest that the DFT code found in a search among other orbitals, spin states and valences, in the ground state's cell and magnetic order.", "It lies 5.4 meV per atom below the state that HSE06 reaches without a search, which has no gap.", "Its electrons have less symmetry than the structure, which wasn't relaxed in that state.", "A distortion would probably widen the gap.", "The search can miss a lower state, and doesn't try orders of the charges or orbitals that need a larger cell.", "The gap is from a k-mesh of 27 points, and changes by under 1% on one of 64.", "The remaining notes are on the crystal's structure and ground state.", "The ground state's Fermi level lies about 0.2 eV above a gap of about 0.8 eV, with 1 electron between them for every 22 atoms."]}, "run_times": {"this_property": ["HSE06 single point (22 atoms, 3×3×3 k-mesh, spin-polarised): 62 s on 16 vCPUs (Intel Xeon).", "HSE06 search for a lower state of the electrons (22 atoms, 3×3×3 k-mesh, spin-polarised): 22 min on 16 vCPUs (Intel Xeon).", "HSE06 single point with a search for the band edges (22 atoms, 3×3×3 k-mesh, spin-polarised): 47 s on 16 vCPUs (Intel Xeon).", "HSE06 single point with a search for the band edges, on a denser k-mesh (22 atoms, 4×4×4 k-mesh, spin-polarised): 2.7 min on 16 vCPUs (Intel Xeon).", "Together these used 7.2 vCPU-hours."]}}